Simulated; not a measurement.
{"title": "Ordered monolayers of R–COOH (R = phenyl) on bare Cu(110)", "method": "Plane-wave PAW DFT in VASP 6.6.1, at 0 K with no vibrations. rev-vdW-DF2 relaxed the structures, and r²SCAN+rVV10, optB88-vdW and BEEF-vdW are single points on those. The three vdW-DFs use VASP's recommended PAW datasets at 500 eV, and r²SCAN+rVV10 harder ones at 600 eV. The single points have real-space projectors, a dipole correction and on a metal a finer mesh of k-points than the relaxations. Smearing is Gaussian, of 0.15 eV on a metal and otherwise 0.03, and energies are extrapolated to none. At each density, rigid molecules with extended chains were packed from random starts, the learned potential PET-MAD-S with D3 relaxed and varied the best of those, and DFT relaxed the lowest few. The free molecule is the lowest of up to four conformers, with its chain extended.", "known_errors": "This kind of calculation missed our marks against measured monolayers, each of which was compared at its measured density, or else at the one with the lowest energy per molecule. For 33 layers the change of work function was off by 0.5 to 0.6 eV (69 to 87%, by the functional), mostly too negative, which is about as poor as guessing one value. Only 8 of those were measured from a clean face, and there rev-vdW-DF2 was off by 0.4 eV (56%). The tilts of 22 were off by 23° (109%), mostly too large. The thicknesses of 13 were off by 18%, and the densities of 18 by 19%, both mostly too small. The energies are unchecked. A second, harder search of 55 random layers found a packing over 0.1 eV lower for 3 of them, by up to 0.3 eV (16%). It moved their changes of work function, which depend strongly on the packing, by about 0.14 eV (12%) on average, and by up to 1.6 eV. Finer k-points moved 16 layers' energies by at most 0.02 eV (0.3% on average). The layer is a perfect crystal with at most three molecules in its cell, on a flat face. So small a cell can space the heads unevenly, which overstates a layer's crowding. A real layer has disordered chains, domains and pinholes, and may rebuild the face, as thiolates do on Cu, Ag and Au by binding adatoms. The search started from the stated form of the head, with acidic protons free to move, so another form may be lower. No barrier to forming the layer, or to its falling apart, was calculated. The energies leave out the entropy that a gas loses on binding, and any solvent, so they don't by themselves say which density forms. ", "face": {"name": "bare Cu(110)", "made": "The slab was cut from the bulk crystal, with 6 atomic layers. The lowest 2 are held at the bulk's places. It keeps the lattice constants of r²SCAN+rVV10, and was relaxed again in each layer's own cell.", "known_error": "This slab is thin: in single points with six more planes, two layers bound about 0.05 eV (2 to 5%) more weakly, and their changes of work function were up to 0.1 eV more negative, which is a third of the smaller."}, "molecule": {"formula": "C₇H₆O₂", "smiles": "OC(=O)c1ccccc1", "R": "phenyl"}, "equation": "R–COOH → RCOO* + ½ H₂", "notation": "* marks what is on the face, and a negative energy is downhill from the clean face and the gas. A tilt is from the face's normal, and the thickness runs from the clean face's highest atom to each molecule's highest, both other than H, and is averaged over the cell's molecules. The change of work function is that of the vacuum level over the face, against that under the slab.", "layers": [{"molecules_per_nm²": 4.46, "area_per_molecule_Å²": 22.4, "molecules_in_the_cell": 2, "k_points": "6×7", "energy_of_the_equation_per_molecule_eV": {"rev-vdW-DF2": -1.48, "r²SCAN+rVV10": -1.81, "optB88-vdW": -1.71, "BEEF-vdW": -1.16}, "energy_per_area_in_rev-vdW-DF2_eV_per_nm²": -6.6, "change_of_work_function_eV": {"rev-vdW-DF2": -0.52, "r²SCAN+rVV10": -0.49, "optB88-vdW": -0.5, "BEEF-vdW": -0.35}, "work_function_of_the_clean_slab_eV": {"rev-vdW-DF2": 4.73, "r²SCAN+rVV10": 4.56, "optB88-vdW": 4.76, "BEEF-vdW": 4.66}, "tilt_of_each_tail_degrees": [22, 20], "thickness_Å": 6.5, "each_molecule's_bonds_to_the_face_Å": ["O–Cu 1.93, O–Cu 1.95", "O–Cu 1.92, O–Cu 1.95"], "packings_relaxed_with_the_potential": 80, "DFT's_other_packings_above_it_eV_per_molecule": [0.02, 0.02]}, {"molecules_per_nm²": 3.72, "area_per_molecule_Å²": 26.9, "molecules_in_the_cell": 1, "k_points": "7×9", "energy_of_the_equation_per_molecule_eV": {"rev-vdW-DF2": -1.42, "r²SCAN+rVV10": -1.75, "optB88-vdW": -1.62, "BEEF-vdW": -1.17}, "energy_per_area_in_rev-vdW-DF2_eV_per_nm²": -5.3, "change_of_work_function_eV": {"rev-vdW-DF2": -0.5, "r²SCAN+rVV10": -0.47, "optB88-vdW": -0.49, "BEEF-vdW": -0.34}, "work_function_of_the_clean_slab_eV": {"rev-vdW-DF2": 4.74, "r²SCAN+rVV10": 4.55, "optB88-vdW": 4.75, "BEEF-vdW": 4.66}, "tilt_of_each_tail_degrees": [24], "thickness_Å": 6.4, "each_molecule's_bonds_to_the_face_Å": ["O–Cu 1.94, O–Cu 1.94"], "packings_relaxed_with_the_potential": 62, "DFT's_other_packings_above_it_eV_per_molecule": [0.04, 0.09]}, {"molecules_per_nm²": 3.19, "area_per_molecule_Å²": 31.4, "molecules_in_the_cell": 2, "k_points": "4×7", "energy_of_the_equation_per_molecule_eV": {"rev-vdW-DF2": -1.36, "r²SCAN+rVV10": -1.8, "optB88-vdW": -1.54, "BEEF-vdW": -0.78}, "energy_per_area_in_rev-vdW-DF2_eV_per_nm²": -4.3, "change_of_work_function_eV": {"rev-vdW-DF2": -0.54, "r²SCAN+rVV10": -0.53, "optB88-vdW": -0.53, "BEEF-vdW": -0.41}, "work_function_of_the_clean_slab_eV": {"rev-vdW-DF2": 4.73, "r²SCAN+rVV10": 4.56, "optB88-vdW": 4.76, "BEEF-vdW": 4.66}, "tilt_of_each_tail_degrees": [75, 42], "thickness_Å": 4.4, "each_molecule's_bonds_to_the_face_Å": ["O–Cu 2.04, O–Cu 2.08, O–Cu 2.16, C–Cu 2.38, C–Cu 2.41", "O–Cu 1.94, O–Cu 2.00"], "packings_relaxed_with_the_potential": 80, "DFT's_other_packings_above_it_eV_per_molecule": [0.0, 0.03], "doubts": ["Some of these results are doubtful; see the notes after them."], "notes_on_the_results": {"doubts": ["A ring has leant over, and binds the metal through its own carbons, so its values are unlike an upright layer's, which in BEEF-vdW is often the lower."]}}], "between_the_densities": {"molecules_per_nm²_with_the_lowest_energy_per_molecule": {"rev-vdW-DF2": 4.46, "r²SCAN+rVV10": 4.46, "optB88-vdW": 4.46, "BEEF-vdW": 3.72}, "one_density_is_within_0.05_eV_of_the_lowest_in_every_method": true, "energy_of_each_added_molecule_eV": {"from 3.19 to 3.72 per nm²": {"rev-vdW-DF2": -1.8, "r²SCAN+rVV10": -1.4, "optB88-vdW": -2.1, "BEEF-vdW": -3.5}, "from 3.72 to 4.46 per nm²": {"rev-vdW-DF2": -1.8, "r²SCAN+rVV10": -2.1, "optB88-vdW": -2.1, "BEEF-vdW": -1.1}}, "note": "An added molecule's energy is a small difference between two layers, which magnifies their errors several times."}, "structure_of_one_layer": {"molecules_per_nm²": 4.46, "cell_Å": [[2.518, 7.121, 0.0], [-5.035, 3.56, 0.0], [0.0, 0.0, 30.0]], "atoms_Å": ["Cu -1.26 5.34 1.00 held", "Cu 0.00 7.12 2.26 held", "Cu -1.26 1.77 3.54", "Cu -0.01 3.57 4.84", "Cu 1.26 5.33 6.13", "Cu 0.02 7.13 7.43", "Cu -1.26 8.90 1.00 held", "Cu -2.52 3.56 2.26 held", "Cu -1.26 5.35 3.54", "Cu 0.01 7.12 4.87", "Cu -1.26 1.77 6.12", "Cu -2.52 3.56 7.26", "Cu -3.78 5.34 1.00 held", "Cu -2.52 7.12 2.26 held", "Cu -1.26 8.89 3.54", "Cu -2.52 3.56 4.81", "Cu -1.26 5.38 6.12", "Cu -2.54 7.09 7.42", "Cu 1.26 5.34 1.00 held", "Cu 0.00 0.00 2.26 held", "Cu -3.78 5.35 3.54", "Cu -2.52 7.13 4.86", "Cu -1.25 8.85 6.14", "Cu 0.05 -0.01 7.33", "Cu -1.26 1.78 1.00 held", "Cu 0.00 3.56 2.26 held", "Cu 1.26 5.34 3.54", "Cu 0.01 -0.01 4.84", "Cu -3.78 5.35 6.10", "Cu -0.05 3.59 7.34", "O -0.07 3.35 9.25", "C 1.02 3.01 9.82", "O 2.18 3.07 9.28", "C 0.92 2.47 11.21", "C 2.03 1.84 11.80", "C 1.93 1.34 13.09", "C 0.73 1.45 13.80", "C -0.37 2.07 13.21", "C -0.28 2.57 11.91", "H 2.95 1.75 11.22", "H 2.79 0.83 13.54", "H 0.65 1.05 14.81", "H -1.32 2.14 13.76", "H -1.14 3.04 11.43", "O 2.60 6.82 9.23", "C 1.48 6.70 9.85", "O 0.33 6.92 9.34", "C 1.55 6.23 11.26", "C 2.72 5.65 11.76", "C 2.76 5.17 13.07", "C 1.63 5.28 13.88", "C 0.46 5.87 13.39", "C 0.42 6.34 12.08", "H 3.59 5.57 11.10", "H 3.67 4.71 13.45", "H 1.66 4.89 14.91", "H -0.42 5.95 14.03", "H -0.49 6.79 11.67"]}, "run_times": ["rev-vdW-DF2 relaxation of a molecule in VASP, with the learned potential PET-MAD-S choosing the steps (15 atoms): 346 s on 32 vCPUs (AMD EPYC).", "single points of a molecule in VASP, in rev-vdW-DF2, optB88-vdW, BEEF-vdW (15 atoms): 244 s on 32 vCPUs (AMD EPYC).", "single points of a molecule in VASP, in r²SCAN+rVV10 (15 atoms): 182 s on 32 vCPUs (AMD EPYC).", "rev-vdW-DF2 relaxation of a molecule in VASP, with the learned potential PET-MAD-S choosing the steps (2 atoms): 160 s on 8 vCPUs (AMD EPYC).", "single points of a molecule in VASP, in rev-vdW-DF2, optB88-vdW, BEEF-vdW (2 atoms): 206 s on 8 vCPUs (AMD EPYC).", "single points of a molecule in VASP, in r²SCAN+rVV10 (2 atoms): 183 s on 8 vCPUs (AMD EPYC).", "search over packings with the learned potential PET-MAD-S and D3, 2 runs (58 to 70 atoms): 218 to 391 s each on 32 vCPUs (Intel Xeon).", "rev-vdW-DF2 relaxation in VASP, with the learned potential PET-MAD-S choosing the steps, 6 runs (58 to 70 atoms): 665 to 2,666 s each on 32 vCPUs (AMD EPYC, Intel Xeon).", "rev-vdW-DF2 relaxation in VASP, with the learned potential PET-MAD-S choosing the steps, 10 runs (18 to 42 atoms): 363 to 2,060 s each on 16 vCPUs (AMD EPYC, Intel Xeon).", "single points in VASP, in rev-vdW-DF2, optB88-vdW, BEEF-vdW, 3 runs (58 to 70 atoms): 1,410 to 3,841 s each on 32 vCPUs (AMD EPYC, Intel Xeon).", "single points in VASP, in rev-vdW-DF2, optB88-vdW, BEEF-vdW, 5 runs (18 to 42 atoms): 1,107 to 3,798 s each on 16 vCPUs (AMD EPYC).", "single points in VASP, in r²SCAN+rVV10, 6 runs (18 to 70 atoms): 894 to 2,489 s each on 32 vCPUs (AMD EPYC, Intel Xeon).", "single points in VASP, in rev-vdW-DF2, with spin, 2 runs (58 to 70 atoms): 627 to 949 s each on 32 vCPUs (AMD EPYC).", "search over packings with the learned potential PET-MAD-S and D3 (32 atoms): 142 s on 16 vCPUs (Intel Xeon).", "single points in VASP, in rev-vdW-DF2, with spin (32 atoms): 560 s on 16 vCPUs (AMD EPYC)."]}